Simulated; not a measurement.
{"property": "nucleation of a metal on a surface: a small cluster, flat against heaped", "metal": "Ni", "atoms": 4, "substrate": "hydroxylated monoclinic HfO₂(-111), with 2.3 terminal OH and 2.3 bridging OH per nm²", "series": ["Ni clusters on hydroxylated monoclinic HfO₂(-111), with 2.3 terminal OH and 2.3 bridging OH per nm², by the number of atoms", "Clusters of 4 atoms on hydroxylated monoclinic HfO₂(-111), with 2.3 terminal OH and 2.3 bridging OH per nm², by the metal", "Clusters of 4 Ni atoms, by the substrate"], "slab": "The slab was cut from the bulk crystal, with 3 trilayers, of which the lowest is held. Water was split on it, at places that were sought with the learned potential PET-MAD and ranked in r²SCAN+rVV10. Its back has the same ending, which is held too. Its cell has 126 atoms. A terminal OH can lean over to bridge two Hf at almost no change of energy, so an adsorbate can move it. On the like face of ZrO₂ every OH is bridging.", "method": "Plane-wave PAW DFT, with a dipole correction, a 2×2 k-mesh and 0.03 eV of Gaussian smearing, from which the energies are extrapolated to none. r²SCAN+rVV10 (cutoff 570 eV) chose the structures. PBEsol (510 eV) and rev-vdW-DF2 (510 eV) relaxed those again wherever they give a value, with no wider search. All are on r²SCAN+rVV10's lattice. HSE06+D3(BJ) (510 eV) gives single points on r²SCAN+rVV10's structures. In the DFT code each final energy had a search for lower electronic states with collinear spins, which doesn't try every magnetic order. There is no spin–orbit, zero-point or thermal term, and no vibrations were calculated. The free atom is in each method's lowest state, which needn't be the real atom's.", "search": "The learned potentials PET-MAD-S v1.6.0 and PET-OMat-S v1.0.0 (with D3) and a third one relaxed 490 random, grown and altered starts, and any that split or came within 4.3 Å of its periodic image was dropped. r²SCAN+rVV10 at 450 eV on a 1×1 k-mesh shifted off Γ began to relax 21 of their low structures, and went on with 7, of which 3 had the full settings. A potential also chose some of the relaxations' steps, but every structure here ends on DFT's own forces (at most 0.06 eV/Å, or 0.08 in the other relaxed methods).", "definitions": "A cluster is heaped if an atom sits on top of others, or stands over 1.2 Å above one and clearly further from the slab, so an upright one counts. Any other is called flat, and can be tilted, puckered or even three-dimensional. Either may be a saddle. One under which a bond of the slab has parted counts apart, as reacted. Reactions, alloying and defects weren't searched for. But for their difference, the energies are of the lower of flat and heaped, and a positive binding is a gain.", "known_errors": "This method missed our own marks against measurements. In r²SCAN+rVV10, dimers' binding on metals had a median error of 47% (0.09 eV; always guessing the measured median gives 34%), too strong in 6 of 14, with the right sign in 10 of 11 changes over 0.1 eV. Lone atoms' binding, nearly all on metals, had a median error of 26% (0.53 eV; always guessing the measured median gives 15%), too strong in 21 of 26, with the right sign in 48 of 62 changes over 0.1 eV. Whether the flat cluster of six is the lower gave the observed wetting in 50 of 59 pairs, and wrongly said 'wets' in 9 and 'does not wet' in 0, while guessing that metals alone are wetted gets 50. No nitride, silica or passivated face was among these. A search of twice the effort from another seed, on 25 random pairs of this sort, ended over 0.1 eV lower for 8 of 129 structures and as much higher for 1 (by at most 1.2 eV, or 11% of that one's binding against free atoms). It found 6 forms that the first hadn't, and missed 3. With a denser mesh (and a metal one layer thicker) or a wider sheet, the binding per atom of 12 clusters of four against free atoms moved by at most 0.09 eV (2%). Heaped less flat moved by at most 0.11 eV (10% of its mean size), but for one case whose new search missed the lowest heap, by 2.0 eV.", "doubts": ["Some of these results are doubtful; see the notes after them."], "energies_eV": {"heaped less flat, for the whole cluster (positive if flat is lower)": {"r²SCAN+rVV10": 0.02, "PBEsol": -0.79, "rev-vdW-DF2": -0.71, "HSE06+D3(BJ)": 1.0}, "binding per atom, against lone adatoms": {"r²SCAN+rVV10": 0.35, "PBEsol": 0.21, "rev-vdW-DF2": 0.24, "HSE06+D3(BJ)": 0.57}, "binding of the last atom, against a lone adatom": {"r²SCAN+rVV10": 0.73, "rev-vdW-DF2": 0.89}, "energy per atom over the bulk metal": {"r²SCAN+rVV10": 1.75, "PBEsol": 1.82, "rev-vdW-DF2": 1.65}, "binding per atom, against free atoms": {"r²SCAN+rVV10": 3.1, "PBEsol": 3.63, "rev-vdW-DF2": 3.22, "HSE06+D3(BJ)": 2.59}, "binding against two clusters, of 2 and 2 atoms": {"r²SCAN+rVV10": 1.2, "PBEsol": 2.02, "rev-vdW-DF2": 1.93, "HSE06+D3(BJ)": 0.9}}, "agreement_on_the_sign": {"heaped less flat, for the whole cluster (positive if flat is lower)": "the methods disagree", "binding per atom, against lone adatoms": "all 4 methods agree"}, "structures_in_r²SCAN+rVV10": {"surface_cell_ang": [[11.87, 0.0], [-4.94, 11.03]], "flat": {"shape": "planar", "raised_atoms": 0, "distances_between_neighbours_ang": [2.24, 2.29, 2.32, 2.48], "each_atom's_nearest_in_the_slab_ang": ["O 1.96", "O 2.01, O 2.08", "O 1.93", "O 1.96"], "heights_over_the_clean_slab's_highest_atom_but_H_ang": [0.63, 0.39, 0.77, 0.73], "largest_move_of_a_slab_atom_but_H_ang": 1.16, "bader_charge_e": 0.33, "atoms'_Hirshfeld_moments_muB": [1.2, 0.8, 1.1, 1.0], "moment_of_the_cell_muB": 4.0, "highest_filled_and_lowest_empty_level_on_the_mesh_from_the_vacuum_eV": [-3.71, -2.94], "binding_within_the_cluster_lifted_off_and_frozen_eV": 6.5, "binding_of_that_frozen_cluster_to_the_slab_eV": 5.91, "distance_to_its_periodic_image_ang": 8.5, "atoms_from_its_middle_ang": ["Ni -0.35 -0.34 0.00", "Ni -0.27 2.12 -0.24", "Ni -0.95 -2.58 0.14", "Ni 1.57 0.81 0.10"], "nearest_slab_atoms_ang": ["O -2.57 -3.42 -0.49", "O 3.35 0.32 -0.56", "O -0.86 -0.48 -1.89", "O -1.97 3.17 -0.48", "O 0.02 3.22 -1.98", "H -3.35 -3.01 -0.12", "Hf 0.46 1.09 -2.47", "H 3.98 -0.11 0.04", "Hf 0.27 -2.31 -2.17", "H -2.72 3.19 0.11", "H 2.20 3.35 -0.70", "O -0.65 -4.34 -2.02", "H -3.05 1.05 -0.75", "O 1.58 -0.74 -2.52", "O 2.43 1.70 -2.70", "H 2.08 -3.37 -0.35", "Hf -2.05 3.51 -2.57", "O -1.64 1.56 -3.25", "O 2.07 -3.14 -1.28"]}, "heaped": {"shape": "three-dimensional", "raised_atoms": 1, "distances_between_neighbours_ang": [2.22, 2.22, 2.26, 2.27, 2.37, 2.57], "each_atom's_nearest_in_the_slab_ang": ["O 3.82", "O 1.99, O 2.02", "O 1.88", "O 1.94"], "heights_over_the_clean_slab's_highest_atom_but_H_ang": [2.16, 0.18, 0.48, 0.72], "largest_move_of_a_slab_atom_but_H_ang": 2.23, "bader_charge_e": 0.25, "atoms'_Hirshfeld_moments_muB": [0.6, 0.6, 0.5, 0.6], "moment_of_the_cell_muB": 2.0, "highest_filled_and_lowest_empty_level_on_the_mesh_from_the_vacuum_eV": [-3.29, -2.4], "binding_within_the_cluster_lifted_off_and_frozen_eV": 7.46, "binding_of_that_frozen_cluster_to_the_slab_eV": 4.93, "distance_to_its_periodic_image_ang": 9.8, "atoms_from_its_middle_ang": ["Ni -0.21 0.26 1.28", "Ni -0.48 1.24 -0.70", "Ni -0.73 -1.10 -0.41", "Ni 1.41 -0.40 -0.17"], "nearest_slab_atoms_ang": ["O -1.08 -2.12 -1.94", "O 3.10 -1.11 -0.81", "O -0.07 1.65 -2.61", "O -1.07 3.13 -1.10", "H 3.76 -1.40 -0.17", "Hf 0.29 -0.39 -2.70", "H -1.49 3.74 -0.49", "H -3.26 -0.34 -0.98", "Hf -2.15 2.13 -2.85", "O 2.26 0.26 -2.95", "O 1.41 -2.21 -2.73", "Hf 0.72 3.66 -2.48", "O -3.84 -0.96 -1.46", "O -1.84 0.04 -3.47"]}}, "states_in_HSE06+D3(BJ)": {"flat": {"moment_of_the_cell_muB": 4.0, "highest_filled_and_lowest_empty_level_on_the_mesh_from_the_vacuum_eV": [-4.13, -2.02]}, "heaped": {"moment_of_the_cell_muB": 0.0, "highest_filled_and_lowest_empty_level_on_the_mesh_from_the_vacuum_eV": [-3.71, -2.1]}, "clean slab": {"band_edges_from_the_vacuum_on_a_2x2_mesh_through_Gamma_eV": [-7.74, -1.76]}, "D3's_part_of_heaped_less_flat_which_can_jump_with_coordination_eV": 0.14}, "lone_adatom": {"binding_against_the_free_atom_eV": {"r²SCAN+rVV10": 2.76, "PBEsol": 3.42, "rev-vdW-DF2": 2.98, "HSE06+D3(BJ)": 2.01}, "in_r²SCAN+rVV10": {"each_atom's_nearest_in_the_slab_ang": ["O 1.85, O 1.89"], "heights_over_the_clean_slab's_highest_atom_but_H_ang": [-0.11], "largest_move_of_a_slab_atom_but_H_ang": 1.25, "bader_charge_e": 0.19, "atoms'_Hirshfeld_moments_muB": [0.0], "moment_of_the_cell_muB": 0.0, "highest_filled_and_lowest_empty_level_on_the_mesh_from_the_vacuum_eV": [-4.42, -2.06]}}, "free_atom's_unpaired_electrons": {"r²SCAN+rVV10": 2.0, "PBEsol": 2.0, "rev-vdW-DF2": 2.0, "HSE06+D3(BJ)": 2.0}, "bulk_metal_cohesive_energy_eV": {"r²SCAN+rVV10": 4.85, "PBEsol": 5.46, "rev-vdW-DF2": 4.88}, "clean_slab_in_r²SCAN+rVV10": {"band_edges_from_the_vacuum_on_a_2x2_mesh_through_Gamma_eV": [-7.01, -2.15]}, "other_runs": "Those of the lone adatom, the clean slab and the other references are in this pair's record of two atoms, and each smaller cluster's in its own.", "notes_on_the_results": {"doubts": ["With 3 Ni a reacted structure lies lower in r²SCAN+rVV10, so the intact ones that the energies use are only metastable.", "The program questioned the state or energy of the free atom in rev-vdW-DF2 (unconfirmed_state)."]}, "run_times": ["relaxations with a learned potential, and not DFT, 5 runs (130 atoms): 1 to 23 s each on one shared H100.", "search for a cluster's structures on the learned potential PET-MAD-S v1.6.0 (130 atoms): 1,225 s on 8 vCPUs (AMD EPYC).", "search for a cluster's structures on the learned potential PET-OMat-S v1.0.0 (130 atoms): 777 s on 8 vCPUs (AMD EPYC).", "r²SCAN+rVV10 points of a first look at a cluster, in the DFT code, 8 runs (130 atoms): 197 to 1,027 s each on 8 vCPUs (AMD EPYC, AMD EPYC 9755, Intel Xeon).", "r²SCAN+rVV10 points of a first look at a cluster (first steps chosen on PET-OMat-S v1.0.0, corrected to them), in the DFT code, 8 runs (130 atoms): 374 to 1,340 s each on 8 vCPUs (AMD EPYC, Intel Xeon).", "r²SCAN+rVV10 points of a first look at a cluster (first steps chosen on PET-MAD-S v1.6.0, corrected to them), in the DFT code, 5 runs (130 atoms): 278 to 1,061 s each on 8 vCPUs (AMD EPYC, AMD EPYC 9755, Intel Xeon).", "r²SCAN+rVV10 points that relax a cluster, in the DFT code, 3 runs (130 atoms): 200 to 544 s each on 8 vCPUs (AMD EPYC).", "r²SCAN+rVV10 points that relax a cluster (first steps chosen on PET-OMat-S v1.0.0, corrected to them), in the DFT code, 2 runs (130 atoms): 557 to 1,049 s each on 8 vCPUs (AMD EPYC, Intel Xeon).", "r²SCAN+rVV10 points that relax a cluster (first steps chosen on PET-MAD-S v1.6.0, corrected to them), in the DFT code, 2 runs (130 atoms): 208 to 737 s each on 8 vCPUs (AMD EPYC).", "r²SCAN+rVV10 points that relax a cluster, with the search for lower states, in the DFT code, 2 runs (130 atoms): 1,759 to 1,902 s each on 16 vCPUs (AMD EPYC).", "r²SCAN+rVV10 points that relax a cluster, with the search for lower states (first steps chosen on PET-MAD-S v1.6.0, corrected to them), in the DFT code (130 atoms): 2,136 s on 16 vCPUs (Intel Xeon).", "PBEsol points that relax a cluster, with the search for lower states, in the DFT code (130 atoms): 3,999 s on 16 vCPUs (Intel Xeon).", "rev-vdW-DF2 points that relax a cluster, with the search for lower states, in the DFT code (130 atoms): 1,815 s on 16 vCPUs (AMD EPYC).", "HSE06+D3(BJ) single point, with no result as it ran out of memory, 2 runs: 6,432 to 9,606 s each on 32 vCPUs (AMD EPYC).", "HSE06+D3(BJ) single point of a cluster on its slab, with the search for lower states, in the DFT code, 2 runs (130 atoms): 278 to 502 s each on one H100.", "r²SCAN+rVV10 single points of a cluster lifted off its slab, with the search for lower states, in the DFT code, 2 runs (4 atoms): 305 to 760 s each on 8 vCPUs (AMD EPYC).", "PBEsol points that relax a cluster, with the search for lower states (first steps chosen on PET-MAD-S v1.6.0, corrected to them), in the DFT code (130 atoms): 1,325 s on 16 vCPUs (Intel Xeon).", "rev-vdW-DF2 points that relax a cluster, with the search for lower states (first steps chosen on PET-MAD-S v1.6.0, corrected to them), in the DFT code (130 atoms): 1,352 s on 16 vCPUs (AMD EPYC)."]}